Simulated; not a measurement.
{"material": "Cmcm TiSi₂(001) on P6₃22 SrTa₄O₁₁(11-22)", "family": "metals on semiconductors and insulators", "design": {"substrate": "SrTa4O11", "film": "TiSi2 Cmcm", "fit": 1}, "method": "One abrupt interface between two stoichiometric slabs in vacuum, at 0 K, with the film strained to the substrate. Indices are on the axes of each space group's standard setting. Each crystal was relaxed beforehand in r²SCAN+rVV10 in VASP. The learned potential PET-MAD ranked its faces and endings, and with D3 chose the arrangement, and but for magnetic metals and some other magnets set the film's thinning and inner displacements and each slab's far face, which DFT holds as they are. r²SCAN+rVV10 in our DFT code (PAW, 480 eV, dipole correction) relaxed up to 6 Å on each side of the interface, and the same atoms of each slab alone, for up to three pairs of endings. The values are those of the pair with the highest work of separation less the cost of its two cuts, which is the potential's less what the bare slabs gain in DFT. Band edges are those of the unstrained bulk crystals in HSE06, plus any spin–orbit shift from r²SCAN in VASP, lined up by the atoms' potentials in each slab's middle, and followed to the interface along any field there.", "check_against_measurements": {"summary": "The barriers were compared with published measurements on 249 pairs, whatever face was measured and with a pair's two barriers related by its measured gap, and were 0.45 eV off for electrons and 0.53 for holes (root mean square), with the largest misses on wide gaps. Their differences between two substrates under one metal beat predicting none, though for electrons only narrowly without the gaps of over 5 eV, but those between two metals on one substrate didn't: they were 0.44 eV off against 0.38, though 70% of those measured at 0.2 eV or more had the right sign. The works were compared with those of 62 pairs, mostly from liquid drops on ceramics or glass and then raised by 28% (the median by which the solid metals' calculated surface energies exceed their liquids' measured surface tensions), and were 0.76 J/m² too high on average, most of all on nitrides, SiC and diamond, and their differences were worse than predicting none (1.04 against 0.54 J/m²). The dipole is unchecked. Where two metals' barriers were calculated to differ by 0.65 eV or more, the measured difference was typically a third of that, so a ranking of metals is the calculation's, and may not hold in real contacts. The 25 electron barriers that were calculated at 0.6 eV or less, with 1.5 eV or more for holes, were 0.5 eV too low on average. About a fifth of the library was added after this comparison: most of its magnets, ordered alloys and semimetals, every crystal of over 24 atoms, and those with Pr, Nd or a noble gas. Eleven electron barriers with those metals, seven of them Cr's, were then 0.77 eV off, or 0.43 without Cr on BN, which was 2.2 eV too low. Three more were stopped unfinished.", "properties": {"electron barrier": {"bar": "missed, with an error in a change of substrate of 0.63 eV, against a bar of 0.40 and 1.31 for predicting no change", "least_change_taken_as_resolved": "0.65 eV"}, "hole barrier": {"bar": "missed, with an error in a change of substrate of 0.80 eV, against a bar of 0.40 and 1.71 for predicting no change", "least_change_taken_as_resolved": "0.8 eV"}}, "failed": {"a barrier's change between two metals on one substrate": "an error of 0.44 eV, against a bar of 0.40 and 0.38 for predicting no change", "work of separation": "an error in a change of 1.04 J/m², against a bar of 0.45 and 0.54 for predicting no change"}}, "known_limit": "Against measurements of liquid metals on crystals with a gap, this method's works of separation did worse than predicting no change. They are those of ideal, clean faces, and can be many times the measured ones, above all on diamond, SiC and nitrides.", "warnings": ["Only those faces of SrTa₄O₁₁ that have small cells were tried, so it may have one of lower energy.", "Nothing tests how far the two crystals would react in time, or whether this interface could be grown. Other faces, endings or oxygen contents can give very different values."], "caution": "Some of these results are doubtful; see the notes after them.", "substrate": {"formula": "SrTa4O11", "space_group": "P6_322", "lattice_lengths_A": [6.243, 6.243, 12.349], "face": "(11-22)", "cells_in_the_ending": 1, "outer_planes_before_relaxing": "O₂, O₂ at 0.4 Å, TaO₄ at 0.8 Å, Ta₂O at 1.2 Å (the cut goes through a plane of O₅, and leaves it partly filled, with O₂)", "on_the_relaxed_bare_face": "each element's outermost atom lies at a depth of 0.0 Å for O, 1.0 Å for Ta and 1.3 Å for Sr", "hse06_gap_eV": 4.91, "r2scan_rvv10_gap_without_spin_orbit_coupling_eV": 4.09, "spin_orbit_coupling_included": true, "bare_ionisation_energy_eV": 8.35, "bare_electron_affinity_eV": 3.44}, "film": {"formula": "TiSi2", "space_group": "Cmcm", "lattice_lengths_A": [3.522, 13.501, 3.563], "face": "(001)", "cells_in_the_ending": 1, "outer_planes_before_relaxing": "TiSi₂, TiSi₂ at 1.8 Å", "on_the_relaxed_bare_face": "each element's outermost atom lies at a depth of 0.0 Å for Si and 0.2 Å for Ti", "note": "The lattice lengths are the unstrained crystal's, and the bare levels the strained film's.", "bare_work_function_eV": 4.64}, "fit": "6 cells of TiSi₂(001) on 1 of SrTa₄O₁₁(11-22), with [100] along [1-100], in 149.6 Å² and 350 atoms; the film is strained by +2.5% and +2.3% in the plane and −1.1% along its normal", "values": {"electron_barrier_eV": 0.5, "hole_barrier_eV": 4.41, "work_of_separation_J_per_m2": 1.23, "shortest_distance_across_A": 1.68, "interface_dipole_eV": 0.7}, "standard_errors": {}, "definitions": {"electron_barrier_eV": "The substrate's conduction edge less the Fermi level.", "hole_barrier_eV": "The Fermi level less the substrate's valence edge.", "work_of_separation_J_per_m2": "The energy to part the interface into two relaxed slabs, with the film still strained.", "shortest_distance_across_A": "The shortest distance between an atom of the substrate and one of the film.", "interface_dipole_eV": "How far joining raises the film's levels against the substrate's, from where a common vacuum level puts them."}, "search": ["the learned potential PET-MAD, with D3's dispersion, relaxed 32 placings of 2 pairs of endings, and has a work of separation of 1.49 J/m² for this one", "SrTa₄O₁₁ ends, before relaxing and in one cell of its face, in O₂, O₂ at 0.4 Å, TaO₄ at 0.8 Å, Ta₂O at 1.2 Å (the cut goes through a plane of O₅, and leaves it partly filled, with O₂)", "TiSi₂ ends, before relaxing and in one cell of its face, in TiSi₂, TiSi₂ at 1.8 Å"], "other_endings": ["in the same DFT with SrTa₄O₁₁ ending in O, O₂ at 0.4 Å, O₂ at 0.8 Å, TaO₃ at 1.2 Å (the cut goes through a plane of TaO₅, and leaves it partly filled, with O), which ranks 0.06 J/m² behind: electron barrier 0.29 eV, hole barrier 4.63 eV, dipole +0.53 eV and work of separation 1.25 J/m², with a bare ionisation energy of 8.73 eV for SrTa₄O₁₁ and Si–O nearest across (its joined cell's furthest atom, of O, moved 1.89 Å; less sure, for a rearranged joined cell and a rearranged bare slab)"], "bonding": "shortest distance across 1.68 Å (Si–O, the film's atom first); contacts within 1.17 times their covalent radii and 0.7 Å of both atoms' shortest: Si–O 2.7 per nm² at 1.68–1.94 Å, Ti–O 4.0 per nm² at 1.86–2.15 Å, Si–Ta 2.7 per nm² at 2.77–3.05 Å, Si–Sr 2.0 per nm² at 3.28–3.46 Å", "structure": {"cell_A": [[10.814, 0.0, 0.0], [0.0, 13.837, 0.0], [0.0, 0.0, 46.08]], "symbols": "O O O O O O O O Ta Ta Ta O O O Sr Sr Ta Ta O O O Ta Ta Ta O O O O O O O O O O O O O O O O Ta Ta Ta O O O Sr Sr Ta Ta O O O Ta Ta Ta O O O O O O O O O O O O O O O O Ta Ta Ta O O O Sr Sr Ta Ta O O O Ta Ta Ta O O O O O O O O O O O O O O O O Ta Ta Ta O O O Sr Sr Ta Ta O O O Ta Ta Ta O O O O O O O O O O O O O O O O Ta Ta Ta O O O Sr Sr Ta Ta O O O Ta Ta Ta O O O O O O O O O O O O O O O O Ta Ta Ta O O O Sr Sr Ta Ta O O O Ta Ta Ta O O O O O O O O O O O O O O O O Ta Ta Ta O O O Sr Sr Ta Ta O O O Ta Ta Ta O O O O O O O O Ti Si Si Ti Si Si Ti Si Si Ti Si Si Ti Si Si Ti Si Si Ti Si Si Ti Si Si Ti Si Si Ti Si Si Ti Si Si Ti Si Si Ti Si Si Ti Si Si Ti Si Si Ti Si Si Ti Si Si Ti Si Si Ti Si Si Ti Si Si Ti Si Si Ti Si Si Ti Si Si Ti Si Si Ti Si Si Ti Si Si Ti Si Si Ti Si Si Ti Si Si Ti Si Si Ti Si Si Ti Si Si Ti Si Si Ti Si Si Ti Si Si Ti Si Si Ti Si Si Ti Si Si Ti Si Si Ti Si Si Ti Si Si Ti Si Si", "substrate_atoms": 224, "positions_from_the_learned_potential_A": [[1.37, 1.08, 7.12], [7.37, 13.41, 7.21], [8.91, 1.84, 7.55], [5.07, 10.75, 7.52], [3.23, 12.97, 7.8], [7.29, 6.02, 7.92], [9.11, 8.12, 8.02], [1.43, 8.2, 8.0], [10.69, 1.39, 8.24], [3.09, 0.97, 8.28], [7.04, 1.03, 8.19], [3.02, 5.88, 8.24], [5.12, 1.24, 7.96], [0.28, 5.71, 8.46], [7.25, 11.32, 8.48], [8.86, 4.39, 8.64], [1.79, 4.56, 8.79], [3.87, 11.33, 8.7], [5.31, 7.78, 8.69], [0.22, 3.14, 8.75], [2.87, 2.95, 8.44], [7.36, 7.42, 9.02], [3.47, 7.61, 9.11], [10.75, 7.69, 8.9], [1.41, 0.74, 9.53], [9.72, 0.15, 9.35], [7.27, 2.64, 9.51], [3.32, 9.56, 9.36], [5.18, 12.03, 9.85], [7.09, 13.81, 9.81], [9.03, 6.63, 9.94], [2.34, 11.92, 10.11], [7.66, 9.3, 9.98], [1.69, 7.41, 10.29], [3.69, 0.58, 10.14], [10.42, 9.12, 10.26], [8.67, 11.66, 10.58], [2.02, 4.6, 10.61], [4.0, 6.78, 10.77], [6.68, 6.72, 10.76], [5.45, 13.62, 11.05], [9.01, 13.48, 11.05], [2.01, 13.47, 11.11], [8.5, 4.37, 11.15], [0.06, 13.33, 11.53], [5.73, 4.22, 11.46], [1.73, 9.82, 11.39], [3.62, 2.92, 11.52], [7.25, 2.94, 11.42], [8.92, 9.8, 11.34], [0.01, 6.24, 11.68], [5.7, 1.58, 11.58], [8.49, 1.4, 11.71], [1.91, 6.23, 11.89], [8.93, 6.18, 11.87], [5.43, 6.05, 12.07], [6.7, 12.92, 12.23], [4.02, 12.98, 12.18], [2.09, 1.17, 12.36], [8.78, 8.08, 12.3], [10.45, 10.66, 12.48], [1.82, 12.19, 12.71], [3.6, 5.27, 12.66], [7.74, 10.42, 12.88], [2.34, 7.77, 12.88], [7.21, 6.02, 13.07], [9.01, 12.93, 13.07], [5.07, 7.62, 13.19], [3.41, 10.15, 13.4], [7.41, 3.22, 13.43], [9.48, 5.29, 13.57], [1.33, 5.29, 13.57], [10.81, 12.15, 13.67], [3.47, 12.05, 13.88], [7.34, 12.05, 13.88], [3.07, 2.96, 13.95], [5.41, 11.86, 14.25], [0.34, 2.8, 14.25], [7.21, 8.39, 14.27], [9.01, 1.47, 14.27], [1.8, 1.47, 14.27], [3.6, 8.39, 14.27], [5.41, 4.92, 14.29], [0.34, 0.14, 14.29], [3.07, 13.82, 14.6], [7.34, 4.73, 14.67], [3.47, 4.73, 14.67], [10.81, 4.63, 14.88], [1.33, 11.49, 14.98], [9.48, 11.49, 14.98], [7.41, 13.56, 15.12], [3.41, 6.62, 15.15], [5.07, 9.16, 15.36], [7.21, 10.76, 15.47], [9.01, 3.84, 15.47], [2.34, 9.01, 15.66], [7.74, 6.36, 15.67], [1.8, 4.61, 15.86], [3.6, 11.53, 15.86], [10.48, 6.21, 15.98], [8.81, 8.74, 16.18], [2.0, 1.81, 16.21], [4.07, 3.88, 16.35], [6.74, 3.88, 16.35], [5.41, 10.74, 16.46], [8.88, 10.64, 16.66], [1.94, 10.64, 16.66], [8.48, 1.55, 16.73], [10.81, 10.45, 17.04], [5.74, 1.39, 17.04], [1.8, 6.98, 17.06], [3.6, 0.06, 17.06], [7.21, 0.06, 17.06], [9.01, 6.98, 17.06], [10.81, 3.51, 17.08], [5.74, 12.57, 17.08], [8.48, 12.41, 17.38], [1.94, 3.32, 17.46], [8.88, 3.32, 17.46], [5.41, 3.22, 17.66], [6.74, 10.08, 17.77], [4.07, 10.08, 17.77], [2.0, 12.15, 17.91], [8.81, 5.22, 17.94], [10.48, 7.75, 18.14], [1.8, 9.35, 18.26], [3.6, 2.44, 18.26], [7.74, 7.6, 18.45], [2.34, 4.95, 18.46], [7.21, 3.2, 18.65], [9.01, 10.12, 18.65], [5.07, 4.8, 18.76], [3.41, 7.34, 18.97], [7.41, 0.4, 19.0], [9.48, 2.47, 19.14], [1.33, 2.47, 19.14], [10.81, 9.34, 19.24], [3.47, 9.23, 19.45], [7.34, 9.23, 19.45], [3.07, 0.14, 19.52], [5.41, 9.04, 19.83], [0.34, 13.82, 19.83], [7.21, 5.57, 19.85], [9.01, 12.49, 19.85], [1.8, 12.49, 19.85], [3.6, 5.57, 19.85], [0.34, 11.16, 19.86], [5.41, 2.1, 19.86], [3.07, 11.01, 20.17], [7.34, 1.91, 20.24], [3.47, 1.91, 20.24], [10.81, 1.81, 20.45], [1.33, 8.67, 20.55], [9.48, 8.67, 20.55], [7.41, 10.74, 20.69], [3.41, 3.81, 20.72], [5.07, 6.35, 20.93], [7.21, 7.95, 21.05], [9.01, 1.03, 21.05], [2.31, 6.16, 21.27], [7.71, 3.57, 21.27], [1.8, 1.83, 21.46], [3.58, 8.75, 21.43], [10.45, 3.44, 21.57], [8.69, 5.94, 21.91], [2.06, 12.83, 21.84], [4.08, 1.04, 21.91], [6.81, 1.07, 21.96], [5.35, 7.95, 21.96], [8.9, 7.86, 22.21], [1.94, 7.8, 22.21], [8.5, 12.54, 22.42], [10.79, 7.56, 22.6], [5.7, 12.41, 22.46], [1.81, 4.17, 22.67], [3.57, 11.06, 22.67], [7.19, 11.03, 22.64], [9.01, 4.12, 22.61], [5.71, 9.77, 22.63], [10.8, 0.73, 22.6], [8.49, 9.59, 23.02], [1.89, 0.49, 23.03], [8.83, 0.5, 23.05], [5.43, 0.34, 23.08], [6.65, 7.38, 23.38], [3.99, 7.24, 23.22], [1.91, 9.32, 23.47], [8.7, 2.42, 23.52], [10.38, 4.9, 23.78], [1.77, 6.48, 24.01], [3.76, 13.54, 24.02], [7.65, 4.75, 24.22], [2.37, 2.13, 24.05], [7.06, 0.14, 24.29], [8.94, 7.29, 24.36], [5.22, 2.07, 24.23], [3.49, 4.46, 24.61], [7.13, 11.32, 24.58], [9.6, 0.1, 24.75], [1.34, 13.51, 24.69], [10.76, 6.56, 24.76], [3.53, 6.53, 25.09], [7.2, 6.39, 24.9], [2.97, 11.15, 25.15], [5.4, 6.22, 25.43], [0.22, 11.01, 25.34], [7.37, 2.71, 25.55], [8.96, 9.73, 25.54], [1.75, 9.66, 25.39], [3.8, 2.71, 25.22], [0.26, 8.38, 25.34], [5.1, 12.5, 26.22], [3.19, 8.34, 25.55], [6.99, 12.74, 25.96], [3.2, 12.95, 25.89], [10.62, 12.84, 25.94], [2.79, 5.95, 26.71], [10.66, 5.84, 26.43], [7.76, 6.67, 26.78], [3.28, 1.14, 26.44], [5.0, 3.19, 26.7], [8.8, 12.12, 26.41], [6.97, 0.76, 26.67], [1.56, 12.57, 26.81], [3.33, 5.48, 38.73], [3.33, 0.5, 38.96], [5.13, 3.48, 38.78], [5.13, 1.38, 37.11], [5.13, 6.07, 37.04], [3.33, 3.42, 37.12], [3.33, 5.43, 35.28], [3.33, 0.81, 35.32], [5.13, 3.41, 35.32], [5.13, 1.4, 33.58], [5.13, 6.07, 33.58], [3.32, 3.43, 33.58], [3.29, 5.44, 31.84], [3.34, 0.87, 31.85], [5.12, 3.42, 31.81], [5.13, 1.38, 30.05], [5.12, 6.12, 30.17], [3.29, 3.43, 30.0], [3.31, 5.56, 28.45], [3.4, 0.66, 28.19], [5.09, 3.6, 28.34], [5.13, 12.4, 38.73], [5.13, 7.42, 38.96], [6.93, 10.4, 38.78], [6.93, 8.3, 37.11], [6.93, 12.99, 37.04], [5.13, 10.34, 37.12], [5.13, 12.35, 35.28], [5.13, 7.73, 35.32], [6.93, 10.33, 35.32], [6.93, 8.32, 33.58], [6.93, 12.99, 33.58], [5.13, 10.35, 33.58], [5.14, 12.34, 31.9], [5.12, 7.74, 31.87], [6.92, 10.32, 31.85], [6.9, 8.29, 30.1], [6.89, 12.75, 30.15], [5.15, 10.32, 30.05], [5.06, 12.35, 28.4], [5.05, 7.6, 28.33], [6.93, 10.27, 28.34], [6.93, 5.48, 38.73], [6.93, 0.5, 38.96], [8.74, 3.48, 38.78], [8.73, 1.38, 37.11], [8.73, 6.07, 37.04], [6.93, 3.42, 37.12], [6.93, 5.43, 35.28], [6.93, 0.81, 35.32], [8.73, 3.41, 35.32], [8.73, 1.4, 33.58], [8.73, 6.07, 33.58], [6.93, 3.43, 33.58], [6.94, 5.44, 31.84], [6.92, 0.72, 31.78], [8.72, 3.43, 31.83], [8.71, 1.4, 30.05], [8.72, 6.07, 30.02], [6.94, 3.44, 29.99], [6.83, 5.58, 28.42], [6.95, 0.49, 28.33], [8.75, 3.51, 28.36], [8.73, 12.4, 38.73], [8.73, 7.42, 38.96], [10.54, 10.4, 38.78], [10.54, 8.3, 37.11], [10.54, 12.99, 37.04], [8.73, 10.34, 37.12], [8.73, 12.35, 35.28], [8.73, 7.73, 35.32], [10.54, 10.33, 35.32], [10.53, 8.32, 33.58], [10.53, 12.99, 33.58], [8.73, 10.35, 33.58], [8.73, 12.34, 31.86], [8.74, 7.68, 31.8], [10.52, 10.34, 31.87], [10.56, 8.32, 30.08], [10.5, 13.11, 30.12], [8.7, 10.29, 30.08], [8.74, 12.31, 28.47], [8.57, 7.58, 28.13], [10.6, 10.47, 28.56], [10.54, 5.48, 38.73], [10.54, 0.5, 38.96], [1.53, 3.48, 38.78], [1.52, 1.38, 37.11], [1.52, 6.07, 37.04], [10.54, 3.42, 37.12], [10.53, 5.43, 35.28], [10.53, 0.81, 35.32], [1.52, 3.41, 35.32], [1.52, 1.4, 33.58], [1.52, 6.07, 33.58], [10.53, 3.43, 33.58], [10.54, 5.44, 31.83], [10.52, 0.85, 31.84], [1.52, 3.42, 31.83], [1.55, 1.37, 30.03], [1.49, 6.23, 29.99], [10.54, 3.44, 30.03], [10.55, 5.42, 28.32], [10.45, 0.65, 28.14], [1.48, 3.4, 28.35], [1.53, 12.4, 38.73], [1.52, 7.42, 38.96], [3.33, 10.4, 38.78], [3.33, 8.3, 37.11], [3.33, 12.99, 37.04], [1.52, 10.34, 37.12], [1.52, 12.35, 35.28], [1.52, 7.73, 35.32], [3.33, 10.33, 35.32], [3.33, 8.32, 33.58], [3.32, 12.99, 33.58], [1.52, 10.35, 33.58], [1.53, 12.39, 31.89], [1.51, 7.7, 31.83], [3.36, 10.34, 31.88], [3.31, 8.32, 30.14], [3.43, 13.05, 30.22], [1.56, 10.38, 30.21], [1.63, 12.44, 28.67], [1.51, 8.81, 28.02], [3.31, 10.41, 28.46]], "relaxed_positions_A": [[1.37, 1.08, 7.12], [7.37, 13.41, 7.21], [8.91, 1.84, 7.55], [5.07, 10.75, 7.52], [3.23, 12.97, 7.8], [7.29, 6.02, 7.92], [9.11, 8.12, 8.02], [1.43, 8.2, 8.0], [10.69, 1.39, 8.24], [3.09, 0.97, 8.28], [7.04, 1.03, 8.19], [3.02, 5.88, 8.24], [5.12, 1.24, 7.96], [0.28, 5.71, 8.46], [7.25, 11.32, 8.48], [8.86, 4.39, 8.64], [1.79, 4.56, 8.79], [3.87, 11.33, 8.7], [5.31, 7.78, 8.69], [0.22, 3.14, 8.75], [2.87, 2.95, 8.44], [7.36, 7.42, 9.02], [3.47, 7.61, 9.11], [10.75, 7.69, 8.9], [1.41, 0.74, 9.53], [9.72, 0.15, 9.35], [7.27, 2.64, 9.51], [3.32, 9.56, 9.36], [5.18, 12.03, 9.85], [7.09, 13.81, 9.81], [9.03, 6.63, 9.94], [2.34, 11.92, 10.11], [7.66, 9.3, 9.98], [1.69, 7.41, 10.29], [3.69, 0.58, 10.14], [10.42, 9.12, 10.26], [8.67, 11.66, 10.58], [2.02, 4.6, 10.61], [4.0, 6.78, 10.77], [6.68, 6.72, 10.76], [5.45, 13.62, 11.05], [9.01, 13.48, 11.05], [2.01, 13.47, 11.11], [8.5, 4.37, 11.15], [0.06, 13.33, 11.53], [5.73, 4.22, 11.46], [1.73, 9.82, 11.39], [3.62, 2.92, 11.52], [7.25, 2.94, 11.42], [8.92, 9.8, 11.34], [0.01, 6.24, 11.68], [5.7, 1.58, 11.58], [8.49, 1.4, 11.71], [1.91, 6.23, 11.89], [8.93, 6.18, 11.87], [5.43, 6.05, 12.07], [6.7, 12.92, 12.23], [4.02, 12.98, 12.18], [2.09, 1.17, 12.36], [8.78, 8.08, 12.3], [10.45, 10.66, 12.48], [1.82, 12.19, 12.71], [3.6, 5.27, 12.66], [7.74, 10.42, 12.88], [2.34, 7.77, 12.88], [7.21, 6.02, 13.07], [9.01, 12.93, 13.07], [5.07, 7.62, 13.19], [3.41, 10.15, 13.4], [7.41, 3.22, 13.43], [9.48, 5.29, 13.57], [1.33, 5.29, 13.57], [10.81, 12.15, 13.67], [3.47, 12.05, 13.88], [7.34, 12.05, 13.88], [3.07, 2.96, 13.95], [5.41, 11.86, 14.25], [0.34, 2.8, 14.25], [7.21, 8.39, 14.27], [9.01, 1.47, 14.27], [1.8, 1.47, 14.27], [3.6, 8.39, 14.27], [5.41, 4.92, 14.29], [0.34, 0.14, 14.29], [3.07, 13.82, 14.6], [7.34, 4.73, 14.67], [3.47, 4.73, 14.67], [10.81, 4.63, 14.88], [1.33, 11.49, 14.98], [9.48, 11.49, 14.98], [7.41, 13.56, 15.12], [3.41, 6.62, 15.15], [5.07, 9.16, 15.36], [7.21, 10.76, 15.47], [9.01, 3.84, 15.47], [2.34, 9.01, 15.66], [7.74, 6.36, 15.67], [1.8, 4.61, 15.86], [3.6, 11.53, 15.86], [10.48, 6.21, 15.98], [8.81, 8.74, 16.18], [2.0, 1.81, 16.21], [4.07, 3.88, 16.35], [6.74, 3.88, 16.35], [5.41, 10.74, 16.46], [8.88, 10.64, 16.66], [1.94, 10.64, 16.66], [8.48, 1.55, 16.73], [10.81, 10.45, 17.04], [5.74, 1.39, 17.04], [1.8, 6.98, 17.06], [3.6, 0.06, 17.06], [7.21, 0.06, 17.06], [9.01, 6.98, 17.06], [10.81, 3.51, 17.08], [5.74, 12.57, 17.08], [8.48, 12.41, 17.38], [1.94, 3.32, 17.46], [8.88, 3.32, 17.46], [5.41, 3.22, 17.66], [6.74, 10.08, 17.77], [4.07, 10.08, 17.77], [2.0, 12.15, 17.91], [8.81, 5.22, 17.94], [10.48, 7.75, 18.14], [1.8, 9.35, 18.26], [3.6, 2.44, 18.26], [7.74, 7.6, 18.45], [2.34, 4.95, 18.46], [7.21, 3.2, 18.65], [9.01, 10.12, 18.65], [5.07, 4.8, 18.76], [3.41, 7.34, 18.97], [7.41, 0.4, 19.0], [9.48, 2.47, 19.14], [1.33, 2.47, 19.14], [10.81, 9.34, 19.24], [3.47, 9.23, 19.45], [7.34, 9.23, 19.45], [3.07, 0.14, 19.52], [5.41, 9.04, 19.83], [0.34, 13.82, 19.83], [7.21, 5.57, 19.85], [9.01, 12.49, 19.85], [1.8, 12.49, 19.85], [3.6, 5.57, 19.85], [0.34, 11.16, 19.86], [5.41, 2.1, 19.86], [3.07, 11.01, 20.17], [7.34, 1.91, 20.24], [3.47, 1.91, 20.24], [10.81, 1.81, 20.45], [1.33, 8.67, 20.55], [9.48, 8.67, 20.55], [7.41, 10.74, 20.69], [3.41, 3.81, 20.72], [5.07, 6.35, 20.93], [7.21, 7.95, 21.05], [9.01, 1.03, 21.05], [2.36, 6.16, 21.25], [7.73, 3.55, 21.23], [1.8, 1.83, 21.43], [3.59, 8.75, 21.42], [10.45, 3.41, 21.56], [8.69, 5.92, 21.88], [2.06, 12.83, 21.8], [4.05, 1.04, 21.91], [6.78, 1.06, 21.92], [5.36, 7.94, 21.98], [8.87, 7.85, 22.24], [1.94, 7.86, 22.3], [8.47, 12.56, 22.37], [10.77, 7.56, 22.6], [5.68, 12.4, 22.47], [1.82, 4.18, 22.66], [3.51, 10.99, 22.74], [7.17, 11.04, 22.65], [9.03, 4.13, 22.63], [5.71, 9.77, 22.63], [10.81, 0.73, 22.56], [8.49, 9.6, 22.99], [1.91, 0.49, 23.01], [8.84, 0.5, 23.04], [5.43, 0.34, 23.08], [6.75, 7.4, 23.36], [4.03, 7.26, 23.23], [1.94, 9.25, 23.51], [8.68, 2.4, 23.5], [10.41, 4.9, 23.74], [1.79, 6.48, 23.98], [3.77, 13.48, 24.01], [7.7, 4.76, 24.19], [2.35, 2.09, 24.04], [7.04, 0.14, 24.26], [8.97, 7.3, 24.38], [5.15, 2.03, 24.24], [3.49, 4.43, 24.57], [7.18, 11.32, 24.57], [9.6, 0.02, 24.7], [1.37, 13.45, 24.62], [10.79, 6.58, 24.76], [3.54, 6.48, 25.08], [7.23, 6.38, 24.93], [3.0, 11.06, 25.22], [5.42, 6.18, 25.33], [0.26, 11.02, 25.31], [7.27, 2.74, 25.49], [9.03, 9.72, 25.47], [1.79, 9.58, 25.93], [3.76, 2.7, 25.27], [0.35, 8.33, 25.46], [5.17, 12.49, 26.22], [3.17, 8.26, 25.63], [7.05, 12.74, 25.97], [3.24, 12.84, 25.83], [10.68, 12.78, 25.87], [2.82, 5.84, 26.67], [10.67, 5.73, 26.36], [7.76, 6.6, 26.8], [3.32, 1.05, 26.44], [4.99, 3.17, 26.68], [8.86, 12.11, 26.41], [7.08, 0.77, 26.64], [1.59, 12.62, 26.79], [3.38, 5.4, 38.75], [3.38, 0.42, 38.98], [5.19, 3.4, 38.8], [5.18, 1.3, 37.13], [5.18, 5.99, 37.05], [3.38, 3.34, 37.14], [3.38, 5.35, 35.3], [3.38, 0.73, 35.34], [5.18, 3.33, 35.33], [5.18, 1.32, 33.6], [5.18, 5.99, 33.6], [3.38, 3.35, 33.6], [3.36, 5.38, 31.82], [3.4, 0.74, 31.84], [5.18, 3.36, 31.78], [5.19, 1.3, 30.0], [5.17, 6.11, 30.13], [3.34, 3.35, 29.97], [3.37, 5.48, 28.4], [3.43, 0.65, 28.18], [5.18, 3.49, 28.34], [5.19, 12.32, 38.75], [5.19, 7.34, 38.98], [6.99, 10.32, 38.8], [6.99, 8.22, 37.13], [6.99, 12.91, 37.05], [5.19, 10.26, 37.14], [5.18, 12.27, 35.3], [5.18, 7.65, 35.34], [6.99, 10.25, 35.33], [6.99, 8.24, 33.6], [6.99, 12.91, 33.6], [5.18, 10.27, 33.6], [5.19, 12.29, 31.88], [5.18, 7.64, 31.9], [6.98, 10.26, 31.81], [6.94, 8.21, 30.15], [6.96, 12.77, 30.12], [5.18, 10.21, 29.96], [5.13, 12.3, 28.36], [5.13, 7.55, 28.3], [7.0, 10.12, 28.24], [6.99, 5.4, 38.75], [6.99, 0.42, 38.98], [8.79, 3.4, 38.8], [8.79, 1.3, 37.13], [8.79, 5.99, 37.05], [6.99, 3.34, 37.14], [6.99, 5.35, 35.3], [6.99, 0.73, 35.34], [8.79, 3.33, 35.33], [8.79, 1.32, 33.6], [8.79, 5.99, 33.6], [6.98, 3.35, 33.6], [7.0, 5.37, 31.82], [6.98, 0.65, 31.8], [8.79, 3.36, 31.8], [8.78, 1.3, 30.03], [8.81, 6.12, 29.94], [7.02, 3.34, 29.98], [6.94, 5.52, 28.4], [7.02, 0.48, 28.29], [8.79, 3.43, 28.31], [8.79, 12.32, 38.75], [8.79, 7.34, 38.98], [10.59, 10.32, 38.8], [10.59, 8.22, 37.13], [10.59, 12.91, 37.05], [8.79, 10.26, 37.14], [8.79, 12.27, 35.3], [8.79, 7.65, 35.34], [10.59, 10.25, 35.33], [10.59, 8.24, 33.6], [10.59, 12.91, 33.6], [8.79, 10.27, 33.6], [8.79, 12.28, 31.84], [8.79, 7.59, 31.83], [10.58, 10.26, 31.83], [10.57, 8.23, 30.1], [10.57, 13.0, 30.08], [8.78, 10.19, 30.0], [8.77, 12.25, 28.43], [8.48, 7.87, 28.08], [10.8, 10.18, 28.31], [10.59, 5.4, 38.75], [10.59, 0.42, 38.98], [1.58, 3.4, 38.8], [1.58, 1.3, 37.13], [1.58, 5.99, 37.05], [10.59, 3.34, 37.14], [10.59, 5.35, 35.3], [10.59, 0.73, 35.34], [1.58, 3.33, 35.33], [1.58, 1.32, 33.6], [1.58, 5.99, 33.6], [10.59, 3.35, 33.6], [10.59, 5.38, 31.8], [10.59, 0.72, 31.84], [1.57, 3.36, 31.8], [1.6, 1.3, 30.01], [1.55, 6.2, 29.93], [10.61, 3.35, 29.96], [10.63, 5.35, 28.27], [10.52, 0.58, 28.15], [1.58, 3.32, 28.25], [1.58, 12.32, 38.75], [1.58, 7.34, 38.98], [3.39, 10.32, 38.8], [3.38, 8.22, 37.13], [3.38, 12.91, 37.05], [1.58, 10.26, 37.14], [1.58, 12.27, 35.3], [1.58, 7.65, 35.34], [3.38, 10.25, 35.33], [3.38, 8.24, 33.6], [3.38, 12.91, 33.6], [1.58, 10.27, 33.6], [1.58, 12.31, 31.85], [1.56, 7.6, 31.85], [3.41, 10.28, 31.84], [3.4, 8.23, 30.17], [3.47, 12.97, 30.15], [1.6, 10.22, 30.14], [1.67, 12.3, 28.63], [1.61, 8.11, 28.27], [3.28, 10.17, 28.29]], "largest_force_eV_per_A": 0.039}, "notes_on_the_results": {"warnings": ["SrTa₄O₁₁'s bare levels, and so the dipole, are those of its partly filled plane, and may be far from a real surface's. So may the line-up, where the crystals hardly bond.", "The joined cell has rearranged, moving an atom of O in SrTa₄O₁₁ by 1.6 Å, and another search could end elsewhere."]}, "run_times": ["structure search with the learned potential PET-MAD and D3 (350 atoms): 1,206 s on 16 vCPUs (Intel Xeon).", "r²SCAN+rVV10 potentials and edges of a bulk crystal in our DFT code (32 atoms): 9 s on 16 vCPUs (AMD EPYC).", "HSE06 band edges of a bulk crystal in our DFT code (32 atoms): 24 s on 60 vCPUs (AMD EPYC).", "r²SCAN+rVV10 relaxation of a slab in our DFT code, 6 runs (126 to 350 atoms): 155 to 4,172 s each on 16 vCPUs (Intel Xeon).", "r²SCAN+rVV10 single point of a slab in our DFT code, 2 runs (350 atoms): 346 to 568 s each on 60 vCPUs (Intel Xeon).", "r²SCAN+rVV10 single point of a slab in our DFT code, 3 runs (126 to 224 atoms): 81 to 638 s each on 16 vCPUs (Intel Xeon)."]}